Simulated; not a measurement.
{"formula": "Li3SrTcN3", "space_group": "R-3", "property": "Bader charges", "method": {"name": "r²SCAN, with Bader's analysis of the density", "program": "our DFT code", "known_error": "In our tests on over 100 crystals, our DFT code's and VASP's mean charges of an element differed by 0.01 e in the median, and by about 0.3 e at most, in perchlorates, where our DFT code's match a calculation with all the electrons."}, "notes": ["A Bader charge is not an oxidation state: in a salt it's usually smaller, and in an alloy it also counts how the atoms share the space.", "Our own script averages the atoms' charges, and gives any maximum of the density on a bond between two like atoms of a non-metal or metalloid to those atoms."], "values": {"mean_charges_e": {"Li": 0.86, "Sr": 1.45, "Tc": 1.1, "N": -1.72}, "mean_basin_volumes_Å3": {"Li": 3.1, "Sr": 17.0, "Tc": 15.1, "N": 18.3}}, "structure": {"cell": {"a": 5.895, "c": 19.234}, "sites": [["Li", "18f", 0.0255, 0.3933, 0.3684], ["Sr", "6c", 0, 0, 0.1627], ["Tc", "6c", 0, 0, 0.4395], ["N", "18f", 0.0029, 0.3044, 0.5919]], "relaxed_in": "r²SCAN", "starting_structure": "a guess, made by putting other elements into another crystal's structure, and relaxing or resizing it with learned potentials"}, "ground_state": {"method": "r²SCAN", "program": "our DFT code", "energy_above_hull_meV_per_atom": 0, "magnetic_order": "none"}, "notes_on_the_results": {"notes": ["The remaining notes are on the crystal's structure and ground state.", "At its size, the gap in r²SCAN is typically 20 to 40% too narrow, by our tests, and can be under half the real one."]}, "run_times": {"this_property": ["Our DFT code, r²SCAN single point with Bader charges (16 atoms, 200 k-points): 25 s on 4 vCPUs (Intel Xeon)."]}}